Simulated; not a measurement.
{"title": "Diffusion of Sn through Ta₄N₅, as an interstitial", "series": ["Guests in Ta₄N₅, between the sites", "Sn in conducting nitrides, between the sites"], "method": "Plane-wave PAW DFT in our DFT code, in a neutral periodic cell of the ideal crystal, of fixed size, at 0 K, with no zero-point energy or spin–orbit coupling. The learned potentials PET-MAD-S 1.6 and PET-OMat-S 1.0 proposed starting structures, and give none of the values. r²SCAN relaxed them with quicker settings: a 2×2×2 k-mesh, a smearing of 0.2 eV, coarser grids, larger cores for a host's late metals, and plane waves that fade out around 390 eV. r²SCAN's energies are single points at those structures, on a 5×5×5 mesh (interpolated from a coarser one) with that cutoff at 510 eV and a search for lower electronic and magnetic states, and are extrapolated from a smearing of 0.1 eV to none. PBEsol, RPBE and optB86b-vdW gave single points on the coarse mesh, with spin only where r²SCAN has moments and with those structures stretched to each one's own lattice, and take r²SCAN's correction for the mesh. Tantalum has 13 valence electrons.", "search": "As the barrier was high, each potential led a search of its own. In the one that is kept, the potential found 51 forms and tried 175 paths between them. Over both, r²SCAN made 69 relaxations, screened the saddles that could matter by single points, and made 54 climbing-image elastic bands, from bent starts. No saddle's vibrations were calculated. The search lets the guest push out a host atom that stays near, but adds no other defect to the ideal crystal. This is diffusion through the perfect lattice, while in a real film grain boundaries are often much faster.", "definitions": "The migration barrier is the highest saddle of the lowest path found on which the guest can travel without end, over the defect's lowest form. The highest saddle over the guest's own element is the solution energy plus the barrier. The guest comes from white (β) Sn. A relaxation volume is by how much the defect would swell the crystal at a fixed shape (which the bulk modulus also assumes), and directions are on the conventional cell's three axes.", "known_errors": "Interstitials' barriers in compounds haven't been checked against measurements. In tests, a final mesh 1.6 times as dense moved 9 barriers by 0.01 eV on average (0.4% of their size, and 0.03 eV at most), and 21 vacancies' formation energies by 0.03 eV on average (1.4% of their size, and 0.13 eV at most). Cells of twice the size moved 14 barriers by 0.09 eV on average (3.0% of their size, and 0.39 eV at most), and 12 vacancies' formation energies by 0.07 eV on average (2.3% of their size, and 0.29 eV at most). VASP in our DFT code's place moved 7 barriers by 0.01 eV on average (0.3% of their size, and 0.02 eV at most), and 4 vacancies' formation energies by 0.01 eV on average (0.3% of their size, and 0.02 eV at most). The search can miss a lower path or form. Of 53 routes that a test searched again, twice as hard and with other potentials, 4 ended with a saddle or a resting form over 0.1 eV lower, and 2 with one that much higher, by up to 23% of the barrier. ", "host": {"name": "Ta₄N₅", "structure": "rock salt with ordered vacancies on a fifth of the metal sites", "space_group": "I4/m (87)", "r²SCAN lattice constants, Å": [6.864, 6.864, 4.267], "r²SCAN bulk modulus, GPa": 311, "supercell": "135 sites, at least 12.6 Å from their images", "formation energy, eV per atom": {"r²SCAN": -1.26, "PBEsol": -1.26, "RPBE": -0.89, "optB86b-vdW": -1.26}, "r²SCAN mean Bader charges, e": {"Ta": 2.19, "N": -1.75}, "r²SCAN chemical potentials, in eV from the pure elements'": {"Ta-rich": {"Ta": 0.0, "N": -2.27}, "N-rich (where Ta vacancies cost nothing)": {"Ta": -1.96, "N": -0.7}}}, "values": {"migration barrier, eV": {"r²SCAN": 4.81, "PBEsol": 4.79, "RPBE": 4.62, "optB86b-vdW": 4.77}, "solution energy, eV": {"r²SCAN": 5.37, "PBEsol": 5.39, "RPBE": 5.56, "optB86b-vdW": 5.34}, "highest saddle over the guest's own element, eV": {"r²SCAN": 10.19, "PBEsol": 10.19, "RPBE": 10.18, "optB86b-vdW": 10.11}, "directions": "That barrier is for travel along [0 0 1] or any equivalent.", "migration barrier in all three dimensions (an upper bound), eV": {"r²SCAN": 5.16, "PBEsol": 5.41, "RPBE": 5.06, "optB86b-vdW": 5.33}, "agreement": "r²SCAN, PBEsol, RPBE and optB86b-vdW put the migration barrier from 4.62 to 4.81 eV, a spread of 4% of r²SCAN's value."}, "rates": {"about": "Each is log₁₀ of a rate in s⁻¹, as ν exp(−E/kT) with that functional's energy. ν is 5 THz, the frequency in a sine-shaped well of the limiting hop's r²SCAN height, length and mass. That leaves out the entropy and the number of equivalent hops, which can add two or more decades, and an error of 0.1 eV is 0.75 decades at 400 °C.", "one interstitial's passages over the highest saddle": {"100 °C": {"r²SCAN": -52.3, "PBEsol": -52.0, "RPBE": -49.7, "optB86b-vdW": -51.7}, "400 °C": {"r²SCAN": -23.3, "PBEsol": -23.2, "RPBE": -21.9, "optB86b-vdW": -23.0}, "800 °C": {"r²SCAN": -9.9, "PBEsol": -9.8, "RPBE": -9.0, "optB86b-vdW": -9.7}}}, "the lowest form, in r²SCAN": {"form": "The guest lies off the sites, 1.76 Å from the nearest. Empty or shared sites: Ta (1.8 Å from the guest), Ta (1.8 Å from the guest), Ta (1.9 Å from the guest). An atom of Ta (3.6 Å from the guest) lies off the sites, 2.07 Å from an atom of N. An atom of Ta (3.6 Å from the guest) lies off the sites, 2.07 Å from an atom of N. An atom of Ta (4.7 Å from the guest) lies off the sites, 2.13 Å from an atom of N.", "guest's nearest atoms' distances, Å": {"N": [2.03, 2.04, 2.05, 2.06]}, "guest's Bader charge, e": 2.16, "guest's Bader volume, Å³": 13.5, "guest's moment, μB": 0.0, "relaxation volume, Å³": 15.7, "atoms around the guest (x y z from it, Å)": "N 1.47 0.79 1.16; N 0.75 -1.52 -1.13; N -1.51 -0.75 1.16; N -0.75 1.54 -1.14; N 1.33 0.72 -3.14; Ta -1.23 -0.58 3.23; N -1.41 -0.76 -3.16; N 0.69 -1.35 3.21"}, "the highest saddle, in r²SCAN": {"on a hop in which": "an atom of Ta moves 1.66 Å", "guest's nearest atoms' distances, Å": {"N": [2.11, 2.14, 2.14, 2.17, 2.22, 2.23]}, "guest's Bader charge, e": 2.11, "guest's Bader volume, Å³": 10.1, "guest's moment, μB": 0.0, "relaxation volume, Å³": 18.7, "atoms around the guest (x y z from it, Å)": "N -0.84 -1.93 -0.03; N -0.17 0.17 2.13; N -0.06 0.16 -2.13; N 2.09 -0.58 0.10; N -2.08 0.78 -0.03; N 0.55 2.16 -0.01; Ta 1.87 -0.29 2.28; Ta -0.63 -1.93 -2.25; Ta 2.02 -0.60 -2.19; Ta -0.87 -1.98 2.20; Ta 0.78 2.18 2.19; Ta 2.75 1.63 0.03; Ta 0.81 2.16 -2.23; Ta -2.92 -1.40 -0.06; Ta -2.16 1.00 2.22; Ta -2.16 0.99 -2.29; Ta -1.59 2.95 -0.02"}, "path": {"about": "Energies here are r²SCAN's with the quicker settings, over form A, which is the lowest with the final ones. These hops can be repeated without end, and each round advances the guest by 2.13 Å along [0 0 1] on average.", "forms": {"A": {"energy, eV": 0.0, "form": "The guest lies off the sites, 1.76 Å from the nearest. Empty or shared sites: Ta (1.8 Å from the guest), Ta (1.8 Å from the guest), Ta (1.9 Å from the guest). An atom of Ta (3.6 Å from the guest) lies off the sites, 2.07 Å from an atom of N. An atom of Ta (3.6 Å from the guest) lies off the sites, 2.07 Å from an atom of N. An atom of Ta (4.7 Å from the guest) lies off the sites, 2.13 Å from an atom of N."}, "B": {"energy, eV": 0.58, "form": "The guest is on a site of Ta, 0.16 Å from its centre. An atom of Ta (3.2 Å from the guest) lies off the sites, 2.18 Å from an atom of N."}, "C": {"energy, eV": 1.76, "form": "The guest lies off the sites, 2.12 Å from the nearest. Empty or shared site: Ta (3.0 Å from the guest). An atom of Ta (5.0 Å from the guest) lies off the sites, 2.06 Å from an atom of N."}, "D": {"energy, eV": 3.97, "form": "The guest lies off the sites, 2.11 Å from the nearest. Empty or shared sites: Ta (3.0 Å from the guest), Ta (4.4 Å from the guest). An atom of Ta (3.7 Å from the guest) lies off the sites, 1.92 Å from an atom of N. An atom of Ta (5.2 Å from the guest) lies off the sites, 2.09 Å from an atom of N."}, "E": {"energy, eV": 2.04, "form": "The guest lies off the sites, 2.13 Å from the nearest. Empty or shared sites: Ta (3.0 Å from the guest), Ta (4.4 Å from the guest). An atom of Ta (5.0 Å from the guest) lies off the sites, 2.02 Å from an atom of N. An atom of Ta (5.0 Å from the guest) lies off the sites, 2.02 Å from an atom of N."}, "F": {"energy, eV": 1.33, "form": "The guest lies off the sites, 2.03 Å from the nearest. Empty or shared site: Ta (2.8 Å from the guest). An atom of Ta (4.1 Å from the guest) lies off the sites, 2.04 Å from an atom of N."}, "G": {"energy, eV": 4.03, "form": "The guest lies off the sites, 2.0 Å from the nearest. Empty or shared sites: Ta (2.8 Å from the guest), Ta (5.1 Å from the guest). An atom of Ta (4.2 Å from the guest) lies off the sites, 2.11 Å from an atom of N. An atom of Ta (4.3 Å from the guest) lies off the sites, 1.94 Å from an atom of N."}, "H": {"energy, eV": 1.95, "form": "The guest lies off the sites, 2.04 Å from the nearest. Empty or shared sites: Ta (2.8 Å from the guest), Ta (5.1 Å from the guest). An atom of Ta (4.1 Å from the guest) lies off the sites, 1.97 Å from an atom of N. An atom of Ta (5.0 Å from the guest) lies off the sites, 2.07 Å from an atom of N."}, "I": {"energy, eV": 1.65, "form": "The guest is on a site of Ta, 0.06 Å from its centre. Empty or shared site: Ta (2.9 Å from the guest). An atom of Ta (3.1 Å from the guest) lies off the sites, 2.16 Å from an atom of N. An atom of Ta (3.1 Å from the guest) lies off the sites, 2.14 Å from an atom of N."}}, "hops": [{"from": "B", "to": "C", "in which": "the guest moves 2.85 Å", "top, eV": 3.8}, {"from": "C", "to": "D", "in which": "an atom of Ta moves 1.61 Å", "top, eV": 4.17}, {"from": "D", "to": "E", "in which": "an atom of Ta moves 1.66 Å", "top, eV": 4.61}, {"from": "E", "to": "D", "in which": "an atom of Ta moves 1.66 Å", "top, eV": 4.61}, {"from": "D", "to": "C", "in which": "an atom of Ta moves 1.61 Å", "top, eV": 4.17}, {"from": "C", "to": "B", "in which": "the guest moves 2.85 Å", "top, eV": 3.8}, {"from": "B", "to": "F", "in which": "the guest moves 2.83 Å", "top, eV": 3.24}, {"from": "F", "to": "G", "in which": "an atom of Ta moves 1.55 Å", "top, eV": 4.13}, {"from": "G", "to": "H", "in which": "an atom of Ta moves 1.76 Å", "top, eV": 4.59}, {"from": "H", "to": "I", "in which": "the guest moves 2.88 Å", "top, eV": 4.61}, {"from": "I", "to": "I", "in which": "the guest moves 2.89 Å", "top, eV": 4.5}, {"from": "I", "to": "H", "in which": "the guest moves 2.88 Å", "top, eV": 4.61}, {"from": "H", "to": "G", "in which": "an atom of Ta moves 1.76 Å", "top, eV": 4.59}, {"from": "G", "to": "F", "in which": "an atom of Ta moves 1.55 Å", "top, eV": 4.13}, {"from": "F", "to": "B", "in which": "the guest moves 2.83 Å", "top, eV": 3.24}]}, "run_times": ["r²SCAN relaxation of the perfect supercell, in our DFT code (135 atoms): 188 s on 16 vCPUs (AMD EPYC).", "r²SCAN single points at the full cutoff, on the fine mesh with a search for lower electronic states, and on the coarse mesh, in our DFT code (135 atoms): 647 s on 16 vCPUs (AMD EPYC).", "single points in PBEsol, RPBE, optB86b-vdW, in our DFT code (135 atoms): 196 s on 8 vCPUs (AMD EPYC).", "relaxations of a reference crystal or molecule in each functional, in our DFT code, 8 runs (1 to 9 atoms): 5 to 170 s each on 8 vCPUs (AMD EPYC).", "a search for forms and paths with the learned potential PET-MAD-S 1.6, which only proposes structures, 2 runs (136 atoms): 4,077 to 5,015 s each on 8 vCPUs (AMD EPYC).", "a stretch of the search for the lowest path, which is many r²SCAN relaxations and elastic bands, in our DFT code, 11 runs (136 atoms): 8 to 4,951 s each on 16 vCPUs (AMD EPYC, Intel Xeon).", "a search for forms and paths with the learned potential PET-OMat-S 1.0, which only proposes structures (136 atoms): 5,774 s on 8 vCPUs (AMD EPYC).", "a stretch of the search for the lowest path, which is many r²SCAN relaxations and elastic bands, in our DFT code (136 atoms): 743 s on one H100.", "r²SCAN single points at the full cutoff, on the fine mesh with a search for lower electronic states, and on the coarse mesh, in our DFT code, 7 runs (136 atoms): 34 to 73 s each on one H100.", "single points in PBEsol, RPBE, optB86b-vdW, in our DFT code (136 atoms): 52 s on one H100."]}